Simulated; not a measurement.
{"property": "local vibrational modes of a defect", "host": "silicon", "formula": "Si", "defect": "an interstitial C paired with an interstitial F", "symbol": "C_i–F_i", "charge": "0", "space_group_of_the_host": "Fd-3m", "series": ["Local modes of an interstitial C paired with another defect, in silicon", "Local modes of C_i–F_i in silicon, by charge", "Local modes of C_i–F_i(0) across hosts"], "method": "Every value is calculated by DFT, and not measured, in the plane-wave PAW program VASP 6.6.1, and is in the meta-GGA r²SCAN unless it's under another method's name. The cell has 216 sites, on the lattice of r²SCAN in our DFT code, with one mean-value k-point, a cutoff of 500 eV and the PAW files C_GW_new, F_GW_new and Si. Each run began with a rough one in PBEsol. The form and spin that it starts from were the lowest at this charge in HSE06, in a search of many sites, shapes and spins in our DFT code, on an earlier build, in which this charge is stable for some Fermi levels. That leaves out states whose carrier spreads into the host's bands. Such a search misses a lower form in about 4% of cases. r²SCAN relaxed that start, and moved each light atom (F#2 and C#1) by ±0.02 Å along three axes. The other force constants began as the perfect supercell's in r²SCAN, with guessed springs for new bonds. Those that a local mode needs were then calculated, by further moves along it, until at least 95% of it lay along calculated moves. That analysis is by our own code. To compare methods, r²SCAN, the screened hybrid HSE06 and the GGAs PBEsol and RPBE were each set to relax the defect in a cell of 64 sites with one k-point, and to move it there along the highest of those modes, up to three (only the highest of a degenerate set), allowing for a small change in their shape. All keep that one lattice. Each method's own would change its values. There is no dispersion term, spin–orbit coupling, temperature or zero-point expansion of the lattice.", "lab_check": "For modes of heavier atoms, r²SCAN passed a check against 45 measured lines in semiconductors, with none in an oxide. It found no mode for one. Its harmonic values of the rest were 2.0% off on average and 9% at worst, and its changes between defects in one host were 8% off, with the right sign in 269 of the 270 that were over 3%. HSE06 was about 2% off, and PBEsol and RPBE 3 to 4% too low. Over both H and heavier atoms, 45 isotope shifts were 4.6% off. Most of the measured lines were read in abstracts, reviews and tables, and no mode in a gap of the host's bands was among them.", "known_error": "In four defects in silicon, a 2×2×2 k-mesh changed the local modes in this cell by at most 1.3%. But it changed the two of H beside Pt by 6% and 25%, and H beside Ag didn't converge on it, so a defect with a deep level and a soft bond can be much further off. Harder PAW files at 950 eV changed 115 defects' modes by 0.5% on average and 7% at most. Moving every atom changed three defects' by at most 0.2%. A mode near a band's edge can count as local in one cell and not in another, and one can be missed if it's weakly localised, above all in a gap, or if it lies mostly on a displaced neighbour. Under 1,000 cm⁻¹ HSE06's values, which come from its forces, are now and then rough. ", "definitions": "A local mode here lies outside the perfect crystal's phonon bands (over 1% above their top, or in a gap and 2.5% clear of them), and has at least 30% of its kinetic energy on the light atoms and their neighbours. The defect's other atoms may have modes of their own, which are given apart, and only where they were calculated and lie over 2% above the bands. The point group is that of the atoms within about 3 Å of the defect, to 0.05 Å. Modes that it makes degenerate are given as one, at their mean, since the cell's shape and its k-points can split them, and can lower the point group too. Wavenumbers are harmonic unless they're called anharmonic, and are for each element's commonest isotope. Whether a mode shows in infrared absorption or Raman scattering isn't calculated. A light atom's force constants and own wavenumbers are with every other atom held, along its three principal axes, and aren't lines of a spectrum. Its quartiles are those of the wavenumbers among which its kinetic energy along that axis is shared once all atoms move. Inside the host's bands these are rough, since they rest mostly on the perfect crystal's force constants, and are no sharp lines. A small v is a vacancy.", "structure_in_r²SCAN": {"shape": "One C lies between the sites, with 3 Si at 1.78 to 1.87 Å. One F lies between the sites, with 1 Si at 1.65 Å. Those two atoms are 2.70 Å apart.", "point_group": "Cs", "atoms_Å": {"C#1": "0.000 0.000 0.000", "F#2": "-1.184 1.183 2.117", "Si#3": "-0.040 0.039 1.783", "Si#4": "1.243 -1.248 -0.563", "Si#5": "-1.246 1.241 -0.633"}, "largest_force_left_eV/Å": 0.004}, "electrons_in_r²SCAN": {"net_spin_μB": 1, "moments_in_the_atoms'_spheres_μB": {"C#1": 0.34}, "least_gap_within_one_spin_at_the_k_point_eV": 0.69, "energies_of_other_net_spins_above_it_unrelaxed_with_64_sites_and_one_k_point_eV": {"3 μB": 1.3}}, "top_of_the_host's_phonon_bands_in_r²SCAN": "519 cm⁻¹, from the force constants of a perfect cell of 216 sites.", "local_modes": [{"r²SCAN_wavenumber_cm⁻¹": 888, "degeneracy": 1, "lies": "71% above the host's phonon bands", "shares_of_its_kinetic_energy": {"C#1": 0.8, "Si#3": 0.14, "Si#4": 0.06}, "moves_for_a_longest_of_1": {"C#1": "0.43 -0.43 -0.79", "Si#3": "-0.04 0.04 0.27", "Si#4": "-0.11 0.11 0.06", "Si#5": "-0.05 0.04 0.00"}, "changes_of_bonds_with_those_moves": {"F#2–Si#3": -0.12, "C#1–Si#3": 1.08, "C#1–Si#4": -0.99, "C#1–Si#5": 0.37}, "direction_of_C#1's_move": "17° from a ⟨111⟩ direction", "isotopes_in_r²SCAN": [{"change": "¹³C in place of ¹²C at C#1", "wavenumber_cm⁻¹": 860, "shift_cm⁻¹": -27.5}, {"change": "³⁰Si in place of ²⁸Si at Si#3", "wavenumber_cm⁻¹": 884, "shift_cm⁻¹": -3.8}], "by_method_with_64_sites_and_one_k_point_cm⁻¹": {"r²SCAN": 897, "HSE06": 901, "PBEsol": 892, "RPBE": 882}, "methods'_range_as_%_of_their_mean": 2.1}, {"r²SCAN_wavenumber_cm⁻¹": 845, "degeneracy": 1, "lies": "63% above the host's phonon bands", "shares_of_its_kinetic_energy": {"C#1": 0.78, "Si#3": 0.1, "Si#5": 0.07, "Si#4": 0.05}, "moves_for_a_longest_of_1": {"C#1": "0.59 -0.59 0.56", "F#2": "-0.06 0.06 0.05", "Si#3": "0.02 -0.02 -0.23", "Si#4": "-0.11 0.11 0.03", "Si#5": "-0.13 0.12 -0.07"}, "changes_of_bonds_with_those_moves": {"F#2–Si#3": 0.17, "C#1–Si#3": -0.77, "C#1–Si#4": -0.78, "C#1–Si#5": 1.16}, "direction_of_C#1's_move": "1° from a ⟨111⟩ direction", "isotopes_in_r²SCAN": [{"change": "¹³C in place of ¹²C at C#1", "wavenumber_cm⁻¹": 819, "shift_cm⁻¹": -25.6}], "by_method_with_64_sites_and_one_k_point_cm⁻¹": {"r²SCAN": 849, "HSE06": 854, "PBEsol": 841, "RPBE": 837}, "methods'_range_as_%_of_their_mean": 2.1}, {"r²SCAN_wavenumber_cm⁻¹": 721, "degeneracy": 1, "lies": "39% above the host's phonon bands", "motion": "It mainly stretches Si#3–F#2.", "shares_of_its_kinetic_energy": {"F#2": 0.61, "Si#3": 0.35, "C#1": 0.03}, "moves_for_a_longest_of_1": {"C#1": "-0.05 0.05 -0.24", "F#2": "-0.69 0.69 0.19", "Si#3": "0.44 -0.44 -0.06", "Si#5": "0.04 -0.04 0.00"}, "changes_of_bonds_with_those_moves": {"F#2–Si#3": 1.62, "C#1–Si#3": 0.16, "C#1–Si#5": -0.21}, "direction_of_F#2's_move": "11° from a ⟨110⟩ direction", "isotopes_in_r²SCAN": [{"change": "¹³C in place of ¹²C at C#1", "wavenumber_cm⁻¹": 720, "shift_cm⁻¹": -0.9}, {"change": "³⁰Si in place of ²⁸Si at Si#3", "wavenumber_cm⁻¹": 712, "shift_cm⁻¹": -8.5}], "by_method_with_64_sites_and_one_k_point_cm⁻¹": {"r²SCAN": 720, "HSE06": 723, "PBEsol": 670, "RPBE": 663}, "methods'_range_as_%_of_their_mean": 8.7}], "light_atoms_in_r²SCAN": [{"atom": "F#2", "neighbours_Å": {"Si#3": 1.651}, "principal_axes": [{"axis": "-0.69 0.69 0.20", "force_constant_eV/Å²": 24.4, "own_wavenumber_cm⁻¹": 591, "quartiles_cm⁻¹": [270, 720, 720]}, {"axis": "0.15 -0.12 0.98", "force_constant_eV/Å²": 5.16, "own_wavenumber_cm⁻¹": 272, "quartiles_cm⁻¹": [270, 280, 280]}, {"axis": "0.70 0.71 -0.02", "force_constant_eV/Å²": 3.9, "own_wavenumber_cm⁻¹": 236, "quartiles_cm⁻¹": [190, 250, 250]}]}, {"atom": "C#1", "neighbours_Å": {"Si#3": 1.783, "Si#4": 1.849, "Si#5": 1.87}, "principal_axes": [{"axis": "-0.57 0.57 0.59", "force_constant_eV/Å²": 28.9, "own_wavenumber_cm⁻¹": 809, "quartiles_cm⁻¹": [840, 890, 890]}, {"axis": "-0.42 0.42 -0.81", "force_constant_eV/Å²": 25.0, "own_wavenumber_cm⁻¹": 753, "quartiles_cm⁻¹": [720, 840, 840]}, {"axis": "0.71 0.71 0.00", "force_constant_eV/Å²": 4.63, "own_wavenumber_cm⁻¹": 324, "quartiles_cm⁻¹": [290, 320, 350]}]}], "bonds_by_method_with_64_sites_and_one_k_point_Å": {"F#2–Si#3": {"r²SCAN": 1.652, "HSE06": 1.651, "PBEsol": 1.676, "RPBE": 1.684}, "mean from C#1 to Si#3 and Si#4": {"r²SCAN": 1.813, "HSE06": 1.814, "PBEsol": 1.813, "RPBE": 1.818}}, "host_crystal": {"primitive_cell_Å": ["0.0000 2.7221 -2.7221", "-2.7221 -2.7221 0.0000", "0.0000 2.7221 2.7221"], "supercell_matrices": {"216 sites": [[-3, -6, -3], [-3, 0, 3], [-3, 0, -3]], "64 sites": [[-2, -4, -2], [-2, 0, 2], [-2, 0, -2]]}}, "run_times": ["r²SCAN relaxation, force constants and local modes, in VASP, in the main cell (218 atoms): 8,436 s on 32 vCPUs (AMD EPYC).", "r²SCAN relaxation and displacements, in VASP, in the small cell (66 atoms): 847 s on 16 vCPUs (Intel Xeon).", "HSE06 relaxation and displacements, in VASP, in the small cell (66 atoms): 858 s on 32 vCPUs (AMD EPYC).", "PBEsol relaxation and displacements, in VASP, in the small cell (66 atoms): 355 s on 16 vCPUs (AMD EPYC).", "RPBE relaxation and displacements, in VASP, in the small cell (66 atoms): 236 s on 16 vCPUs (AMD EPYC).", "r²SCAN single point at another spin, in VASP, in the small cell (66 atoms): 125 s on 16 vCPUs (AMD EPYC)."]}